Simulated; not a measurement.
{"film": "amorphous In–Zn oxide (In:Zn = 5:1)", "defect": "one F in place of an O", "series": "F atoms in place of O in amorphous In–Zn oxide (In:Zn = 5:1), from site to site", "method": "Plane-wave PAW DFT in our DFT code, at the one k-point (¼, ¼, ¼) and at the film's own fixed lattice. r²SCAN found the structures, with the middle of a smooth cutoff at 330 eV in the searches and then at 540 eV. HSE06, DD-PBE0 and HISS are single points at those structures, at 510 eV. DD-PBE0 has 1/ε∞ = 0.244 of exact exchange, by the film's calculated ε∞, and HISS is a double range-separated hybrid. An even number of electrons was relaxed without spin, and then tested for a lower magnetic state in r²SCAN, but not in the hybrids. \"HSE06, relaxed\" is no single point, but has each structure converged again in HSE06. At each charge DFT relaxed starting structures about the site. Where a first round of those gave a form of the wanted sort, with an even number of electrons, a learned potential proposed more. The lowest form of that sort was taken, which needn't be the lowest in the cell. Where hops were searched, it then settled, step by step, into any lower minimum that it reaches with its charge kept, either over less than 0.2 eV or, if that minimum is no hop away, by a way no higher than its lowest hop. The film wasn't annealed about it. At +1 it's the ion F⁻ at the chosen O's site, or within 2.5 Å of it. At −1, r²SCAN searched for a form that traps two further electrons on metals, of which one lies within 4.2 Å of that site or of the ion. Where there is none, or the level (+1/−1) lies over the conduction edge, it's a shallow donor as far as this search shows, and any such trap is at most metastable. Its starts had the ion at or beside its site, so that form and level are for an ion that has had no time to diffuse away. Parting into a neutral vacancy and a distant ion is often lower, and is estimated apart, where both were calculated. That adds the vacancy's formation energy to that of the added ion that is its cell's lowest in r²SCAN, with no interaction or barrier. Charge 0 wasn't searched, since all three traps of one electron that we tested gave it to the band in a larger cell. A hop moves the defect by over 1.5 Å, or changes which anions are bonded to each other. It keeps its charge all the way, and in r²SCAN has a barrier back of at least 0.15 eV. Ways on which the charge leaves for a band weren't aimed at, and don't count. A move of under 2.5 Å counts only if the ion both loses a metal and gains one. Changing places with an O was hardly searched. A hop may only cross the void that it's in, and leaving that can take several times as much, so the lowest doesn't show how mobile it is. Its hops were aimed at places between the film's atoms. Most leave its own site vacant, though an O may move in. Those by way of a second vacancy, which may be far lower, weren't searched. A hop's barrier is r²SCAN's highest saddle over the start, with no zero-point energy or correction for images. Where it has several, those within 0.1 eV of that one were tested too, and some lower ones, as where its prefactor is large. Its rate adds the waiting time over any of them that lengthens the wait by a quarter or more in some method. An untested one may still be the slowest. A rate is along that one way, and counts no time in any minimum but the start. A hop's end may fall further. A single hop may be undone, so these aren't the activation energies of diffusion. Climbing-image nudged elastic bands (NEBs) ran towards the likeliest neighbouring minima. A saddle was sought at each hump, and any that converged was relaxed down both sides, until saddles, or NEBs with no hump, joined the two ends, or a few rounds had run. The lowest hops found are given, with each sort of end in turn. Rates are from harmonic transition-state theory with quantum modes and no thermal expansion, times Skodje and Truhlar's tunnelling factor for a parabolic barrier. A prefactor is one saddle's rate divided by exp(−barrier/kT), so it includes the zero-point energy, which the barrier leaves out. Every method's rate has r²SCAN's prefactor, in which any other mode within 15 cm⁻¹ of zero counts as 15. The modes are the whole cell's, at the lower cutoff. Structures and charges are r²SCAN's. A way that was still unjoined after a few rounds of NEBs was dropped, unless those put it under every joined hop, in which case more were run. In, Ga and Zn count as bonded to O, F or N within 2.65, 2.35 and 2.5 Å, and to Cl within 0.35 more. Two anions are bonded within 2.1 Å, or 2.3 with Cl. A metal's count of O leaves out an added O₂. Its bond to O is broken or made if it passes that length by 0.15 Å on both sides.", "film's_making": "The film is modelled by 7 cubic, periodic and stoichiometric cells of 174 atoms, with no surface and no hydrogen of their own. A learned potential cooled each from a melt, at 30 K/ps from 1,900 to 700 K, at no pressure. Most compositions were cooled more slowly, but those like this one then tend to crystallise. 1 more of this film's cells was dropped for beginning to crystallise. r²SCAN relaxed the cells to zero pressure, though a cube keeps a shear stress of about 1 GPa, and aged them: it put a vacancy (neutral, and +2) or a proton at each O, or a hydride beside each metal atom, relaxed, undid that and relaxed again, and kept any form that was over 0.04 eV lower with no O–O or metal–metal bond. A wider search can still find lower ones. A sputtered or ALD film isn't made so, and its structure may differ.", "known_errors": "At 14 sites of seven such defects in two compositions, r²SCAN's search was repeated with about twice the starts and paths. Two, of F and Cl in an O's place, found lower starts and hadn't ended. Of the others' 14 lowest barriers, eight stayed within 0.05 eV, and six fell, by 3 to 23%, so a lower hop is often missed. Converged again in cells four times as large, in r²SCAN at the lower cutoff, 13 barriers moved by 0.06 eV (root mean square; 4% of their mean), and one of them by about 20%. Another, which moves 26 atoms, didn't converge there. At the same structures, 94 r²SCAN barriers, none of them O₂'s, differed in VASP by 0.05 eV (root mean square; 4% of their mean), and the oxide ion's by 9%. Against the RPA at the same structures, 131 barriers of F, Cl, N₂ and the oxide ion differed by 8% in r²SCAN, 4% in HSE06, 5% in DD-PBE0 and 14% in HISS (root mean squares, over their mean of 1.3 eV). These defects' prefactors weren't tested, and nor was the harmonic approximation.", "lab_check": "We know of no measured barrier or rate that is surely this defect's, so these values are unchecked.", "cell": {"atoms": "In60 Zn12 O102", "side_Å": 13.25, "film's_density_g/cm³": 6.63}, "site": "cell 4, site 76 (In3), an O that was chosen at random, apart from its cell's others", "charges": [{"charge": "+1", "start": {"it_is": "a fluoride ion", "its_anions": [{"atom": "F", "its_metals_(and_how_many_O_each_has)": "In at 2.13 Å (4 O), In at 2.25 Å (5 O), In at 2.36 Å (5 O)", "Bader_charge_e": -0.79}]}, "search": "18 relaxations at neighbouring places, 19 NEBs and 23 saddles, some of which may be the same", "hops": [{"hop": "F moves to another place", "its_move_Å": 2.56, "its_metals": {"kept": "In", "lost": "In2", "gained": "In2"}, "from_its_site_at_the_start_and_the_end_Å": [0.1, 2.5], "an_O_ends_within_1_Å_of_where_it_was": false, "saddles_on_the_way": 1, "film's_change": {"furthest_move": "F by 2.56 Å", "move_over_0.5_Å": "1 F, 3 O and 2 In", "bonds_broken": "3 In–O", "bonds_made": "2 In–O and 1 Zn–O"}, "saddle": {"its_unstable_mode_moves_most": "F", "its_anions": [{"atom": "F", "its_metals_(and_how_many_O_each_has)": "In at 2.20 Å (5 O), In at 2.31 Å (4 O), In at 2.41 Å (5 O)", "Bader_charge_e": -0.82}], "atoms_within_3.5_Å_of_the_moving_F_xyz": "F 0.00 0.00 0.00; In -0.76 -1.52 -1.39; In -0.03 1.93 -1.27; In 1.37 0.85 1.79; O -0.18 -0.63 2.40; O -0.31 0.24 -2.47; O 0.58 2.42 0.63; In -2.16 0.09 1.61; O -2.28 -1.57 0.34; O -0.01 -3.03 -0.10; O 2.90 0.88 0.29; Zn 0.43 -2.46 1.89; In 3.21 -1.40 -0.11", "imaginary_wavenumber_cm⁻¹": 119}, "end": {"it_is": "a fluoride ion", "its_anions": [{"atom": "F", "its_metals_(and_how_many_O_each_has)": "In at 2.10 Å (4 O), In at 2.19 Å (5 O), In at 2.51 Å (5 O)", "Bader_charge_e": -0.8}]}, "end_over_the_start_eV": {"r²SCAN": 1.86, "HSE06": 1.87, "DD-PBE0": 1.87, "HISS": 1.98, "HSE06, relaxed": 1.87}, "barrier_eV": {"r²SCAN": 2.13, "HSE06": 2.18, "DD-PBE0": 2.18, "HISS": 2.36, "HSE06, relaxed": 2.19}, "barrier's_range_across_methods": {"eV": 0.23, "percent_of_their_mean": 10}, "zero-point_change_eV": -0.03, "rates": {"100 °C": {"prefactor_THz": 44.0, "log10_of_the_rate_per_second": {"r²SCAN": -15.1, "HSE06": -15.8, "DD-PBE0": -15.9, "HISS": -18.2, "HSE06, relaxed": -16.0}, "range_in_decades": 3.1}, "250 °C": {"prefactor_THz": 40.0, "log10_of_the_rate_per_second": {"r²SCAN": -6.9, "HSE06": -7.4, "DD-PBE0": -7.4, "HISS": -9.1, "HSE06, relaxed": -7.5}, "range_in_decades": 2.2}, "400 °C": {"prefactor_THz": 39.0, "log10_of_the_rate_per_second": {"r²SCAN": -2.4, "HSE06": -2.7, "DD-PBE0": -2.8, "HISS": -4.1, "HSE06, relaxed": -2.8}, "range_in_decades": 1.7}}}], "barriers_of_the_other_hops_that_were_found,_in_r²SCAN_at_the_lower_cutoff_eV": [2.78, 2.8, 2.98, 3.14]}], "note_on_the_runs": "A run of rough relaxations has up to four, with the time of all and the steps of the longest.", "run_times": ["rough r²SCAN relaxations of a search, in our DFT code, 5 runs (174 atoms): 592 to 1,555 s each on 4 vCPUs (AMD EPYC 9755, Intel Xeon).", "rough r²SCAN bands, with their saddles and descents, in our DFT code, 19 runs (174 atoms): 611 to 7,562 s each on 4 vCPUs (AMD EPYC, AMD EPYC 9755, Intel Xeon).", "r²SCAN saddle search and single point, in our DFT code (174 atoms): 525 s on 8 vCPUs (Intel Xeon).", "single points in HSE06, DD-PBE0, HISS, with the search for lower states, in our DFT code, 2 runs (174 atoms): 40 to 77 s each on one H100.", "HSE06 saddle search and single point, in our DFT code (174 atoms): 31 s on one H100.", "r²SCAN relaxation and single point, in our DFT code (174 atoms): 205 s on 8 vCPUs (AMD EPYC).", "HSE06 relaxation and single point, in our DFT code (174 atoms): 23 s on one H100.", "the whole cell's rough r²SCAN force constants, by finite differences, in our DFT code, 2 runs (174 atoms): 211 to 213 s each on one H100."]}